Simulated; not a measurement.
{"series": "Adsorption of compounds of Al on hydroxylated monoclinic HfO₂(001), with 7.6 bridging OH per nm²", "what_changes": "the ligands", "about": "These values are gathered from the members' own records, and the series may have further members that aren't given here. A pair of members is compared in the methods that have both. The methods disagree on it if two put it in opposite orders, each by more than any stated margin, and it's otherwise too close to tell if one is within that margin. Signs are counted likewise. A percentage is null where the mean size is within the margin. Agreement between methods doesn't show that they're right.", "quantities": [{"quantity": "adsorption energy, in eV", "methods_and_checks": ["Plane-wave PAW DFT, with one adsorbate in a periodic slab's cell. A learned potential proposed the poses, r²SCAN+rVV10 relaxed the best, and the other functionals took its lowest structure, which they relaxed again on metals and left as it was elsewhere, so another form may be lower in them. Each value is for the lowest structure found in which the adsorbate stays whole, counted from the clean slab and the free adsorbate, and is negative for binding. A member that reacted in every start, or in effect in its lowest structure, is missing. Reactions weren't searched for and no barrier was calculated, so a member with no remark on a lower product may be only metastable too. Members can also differ in their cell, as each one's coverage shows, and unlike surfaces in their slab's thickness and in how fully they're ended."], "members": [{"member": "AlCl3", "note": "0.9 per nm²; Al bonded to the surface's O at 1.76 Å, hydrogen-bonded; counted from the monomer, though its vapour can be largely dimers; the search also met a lower product of a reaction, at -3.35 eV in r²SCAN+rVV10; its class is unchecked against measurements", "r²SCAN+rVV10": -2.82, "rev-vdW-DF2": -2.44, "RPBE-D3": -2.29, "HSE06-D3": -3.0, "ωB97M-V": -2.87}, {"member": "AlMe2Cl", "note": "0.9 per nm²; Al bonded to the surface's O at 1.82 Å; counted from the monomer, though its vapour can be largely dimers; its class is unchecked against measurements", "r²SCAN+rVV10": -2.28, "rev-vdW-DF2": -1.92, "RPBE-D3": -1.75, "HSE06-D3": -2.4, "ωB97M-V": -2.32}, {"member": "AlMe3", "note": "0.9 per nm²; Al bonded to the surface's O at 1.84 Å; counted from the monomer, though its vapour can be largely dimers; its class is unchecked against measurements", "r²SCAN+rVV10": -1.81, "rev-vdW-DF2": -1.46, "RPBE-D3": -1.35, "HSE06-D3": -1.9, "ωB97M-V": -1.82}, {"member": "AlMe2(OiPr)", "note": "0.9 per nm²; O bonded to the surface's Hf at 2.22 Å; counted from the monomer, though its vapour can be largely dimers; its class is unchecked against measurements", "r²SCAN+rVV10": -2.84, "rev-vdW-DF2": -2.39, "RPBE-D3": -2.22, "HSE06-D3": -2.93, "ωB97M-V": -2.9}, {"member": "AlEt3", "note": "0.9 per nm²; Al bonded to the surface's O at 1.88 Å; counted from the monomer, though its vapour can be largely dimers; its class is unchecked against measurements", "r²SCAN+rVV10": -1.99, "rev-vdW-DF2": -1.62, "RPBE-D3": -1.61, "HSE06-D3": -2.1, "ωB97M-V": -2.02}], "agreement": {"margin": 0.05, "all methods": {"on_each_member's_sign": {"agree": 5, "disagree": 0}, "on_each_pair's_order": {"agree": 9, "disagree": 0, "too_close_to_tell": 1}}, "rev-vdW-DF2 against r²SCAN+rVV10": {"on_each_member's_sign": {"agree": 5, "disagree": 0}, "on_each_pair's_order": {"agree": 9, "disagree": 0, "too_close_to_tell": 1}, "mean_difference": 0.382, "mean_absolute_difference_as_percent_of_the_mean_size": 16.3, "mean_absolute_difference_in_changes_between_members_as_percent_of_their_mean_size": 7.6}, "RPBE-D3 against r²SCAN+rVV10": {"on_each_member's_sign": {"agree": 5, "disagree": 0}, "on_each_pair's_order": {"agree": 9, "disagree": 0, "too_close_to_tell": 1}, "mean_difference": 0.504, "mean_absolute_difference_as_percent_of_the_mean_size": 21.5, "mean_absolute_difference_in_changes_between_members_as_percent_of_their_mean_size": 19.0}, "HSE06-D3 against r²SCAN+rVV10": {"on_each_member's_sign": {"agree": 5, "disagree": 0}, "on_each_pair's_order": {"agree": 9, "disagree": 0, "too_close_to_tell": 1}, "mean_difference": -0.118, "mean_absolute_difference_as_percent_of_the_mean_size": 5.0, "mean_absolute_difference_in_changes_between_members_as_percent_of_their_mean_size": 7.3}, "ωB97M-V against r²SCAN+rVV10": {"on_each_member's_sign": {"agree": 5, "disagree": 0}, "on_each_pair's_order": {"agree": 9, "disagree": 0, "too_close_to_tell": 1}, "mean_difference": -0.038, "mean_absolute_difference_as_percent_of_the_mean_size": 1.6, "mean_absolute_difference_in_changes_between_members_as_percent_of_their_mean_size": 4.2}}}]}